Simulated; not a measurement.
{"formula": "Ba2Ni2Ag", "space_group": "Immm", "property": "orbital make-up of the electronic states", "method": {"name": "r²SCAN, with Löwdin's projections of the states", "program": "our DFT code", "known_error": "In our tests on 61 crystals, our DFT code and VASP agreed within 0.05 eV on a centre and 1 point on a share nine times in ten, but another choice of orbitals often changes a share by 10 to 60% of itself, and typically moves a centre by 0.1 eV, or by 0.3 for an early metal's d and 0.7 for a metal's p."}, "notes": ["Our DFT code projects the states on free atoms' orbitals, made orthogonal by Löwdin's method, and our own script averages over energy, so counts and shares are approximate.", "A shell's centre is the mean energy of the middle 80% of its filled states, over all its element's atoms, and its marks are the means around their 10% and 90% points. Its count includes its share of the bonds, so a formally empty shell has one too.", "Energies are from the Fermi level, and states are counted down to −12 eV, or −17 for Ba 5p. A shell may have gaps between its marks, so its centre is a mean and needn't be a level. Weight in a distant band can pull a mark far out, and the centre too.", "Densities of states are of both spins, and are converged to about 5%, except beside narrow peaks and in dips. Those at the Fermi level are averaged over about 0.1 eV, so beside a steep edge they take in its tail.", "The rest of the states lies in shells that aren't named, such as most elements' outer s, or in no orbital, as between the atoms. Most metals' empty p shells aren't projected on, so their neighbours' counts and shares take in part of that weight.", "The empty d shell of Ba is projected on for the shares, and not for the counts.", "The d shell of Ba is wide enough to take in part of the neighbours' states, so its weight at the Fermi level can be too high.", "These states are calculated without spin–orbit coupling, which would split Ba 5p."], "values": {"filled_shells": {"Ba 5p": {"electrons_per_atom": 6.0, "centre_eV": -13.95, "lower_mark_eV": -14.5, "upper_mark_eV": -13.5}, "Ni 3d": {"electrons_per_atom": 9.1, "centre_eV": -1.19, "lower_mark_eV": -1.9, "upper_mark_eV": -0.6}, "Ag 4d": {"electrons_per_atom": 9.8, "centre_eV": -5.08, "lower_mark_eV": -5.4, "upper_mark_eV": -4.6}}, "states_at_the_fermi_level_per_eV_per_atom": 0.47, "mean_states_per_eV_per_atom_in_ranges_from_the_fermi_level": {"−1.5 to 0 eV": 2.08, "−0.3 to 0 eV": 0.46, "0 to 0.3 eV": 0.46, "0 to 1.5 eV": 0.68}, "shares_at_the_fermi_level_percent": {"Ba 5d": 37, "Ni 3d": 33, "Ag 4d": 2, "the rest": 28}, "states_at_the_fermi_level_per_eV_per_atom_of_its_element": {"Ba 5d": 0.44, "Ni 3d": 0.39, "Ag 4d": 0.036}}, "structure": {"cell": {"a": 4.706, "b": 5.578, "c": 9.46}, "sites": [["Ba", "4i", 0, 0, 0.3076], ["Ni", "4g", 0, 0.2183, 0], ["Ag", "2b", 0, 0.5, 0.5]], "relaxed_in": "r²SCAN", "starting_structure": "a guess, made by putting other elements into a structure that a learned potential had relaxed, and scaling its cell"}, "ground_state": {"method": "r²SCAN", "program": "our DFT code", "energy_above_hull_meV_per_atom": 166, "magnetic_order": "none"}, "notes_on_the_results": {"notes": ["Within 1.5 eV of the Fermi level the density of states, per eV and atom and averaged over about 0.1 eV, is highest (3.99) at −0.95 eV. It stays above half of that from −1.83 to −0.58 eV, which reaches beyond those 1.5 eV. Within 1.5 eV of the Fermi level it is lowest (0.43) at +0.20 eV."]}, "run_times": {"this_property": ["Our DFT code, r²SCAN single point with density of states, 2 runs (5 atoms, 9×9×9 k-mesh, 16×16×16 k-mesh for the density of states): 23 to 24 s each on 16 vCPUs (AMD EPYC).", "Of these, the runs added for the analysis of the shells (methods run: r²SCAN) used 6.1 vCPU-minutes.", "Of these, the runs added for the analysis of the Fermi level (methods run: r²SCAN) used 6.4 vCPU-minutes.", "A calculation may also rest on runs that weren't added for it."]}}